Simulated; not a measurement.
{"formula": "Fr2NbOF5", "space_group": "I4mm", "property": "relaxed structure and formation energy", "method": {"name": "r²SCAN", "program": "dft", "known_error": "On oxides and halides in our tests, it missed measured formation enthalpies by 0.07 eV per atom and volumes by 1% on average."}, "notes": ["A learned potential took the relaxation's first steps, and DFT finished it. No distortion of lower symmetry was looked for, except any that an order of spins or orbitals brings, so the crystal may be unstable against one.", "The values with spin–orbit coupling rest on a further run, with no atom moved. All the others leave it out.", "The hull is built from a list of measured and predicted phases of these elements, in the same method. Most of those were relaxed by a learned potential and then loosely by DFT, which in a few left the potential's cell as it was.", "A label such as F1 counts that element's sites, in the structure's order.", "Our list of phases has no other structure of this formula, so none was compared.", "Nearly all the compounds of Fr from which the hull is built are copies of like elements' compounds, so a missing competing phase is likelier than usual.", "Francium has no stable isotope, so this crystal is radioactive.", "In a wide-gap oxide of Ti, V, Nb, Ta, Mo or W, the gap in r²SCAN is typically 0 to 15% below the measured edge of absorption, by our tests."], "structure": {"cell": {"a": 6.46, "c": 9.905}, "sites": [["Fr", "4b", 0, 0.5, 0], ["Nb", "2a", 0, 0, 0.2428], ["O", "2a", 0, 0, 0.0654], ["F", "2a", 0, 0, 0.4536], ["F", "8c", 0.2129, 0.2129, 0.2635]], "relaxed_in": "r²SCAN", "before_relaxation": {"source": "a guess, made by putting other elements into another crystal's structure, with its cell estimated from like compounds, by learned potentials and a fit to DFT's volumes", "space_group": "I4mm", "cell": {"a": 6.429, "c": 9.821}, "sites": [["Fr", "4b", 0, 0.5, 0], ["Nb", "2a", 0, 0, 0.2435], ["O", "2a", 0, 0, 0.0618], ["F", "2a", 0, 0, 0.4591], ["F", "8c", 0.2171, 0.2171, 0.2646]]}}, "values": {"formation_energy_eV_per_atom": -3.221, "energy_above_hull_meV_per_atom": 0, "band_gap_eV": 5.02, "gap_is_direct": false, "least_direct_gap_eV": 5.05, "density_g_per_cm3": 5.22, "volume_Å3_per_atom": 22.97, "magnetic_order": "none", "formation_energy_with_spin_orbit_eV_per_atom": -3.22, "band_gap_with_spin_orbit_eV": 4.94, "least_direct_gap_with_spin_orbit_eV": 4.94, "dimensions_of_bonding": 3, "is_polar": true, "nearest_neighbours_Å": {"Nb–O": 1.76, "Nb–F": 1.96, "Fr–F": 3.26}, "neighbours": {"Fr": "10 F (2 at 3.26, 4 at 3.29 and 4 at 3.48 Å) and 2 O at 3.29 Å [distorted FrF₁₀O₂ cuboctahedron]", "Nb": "1 O at 1.76 Å and 5 F (4 at 1.96 and 1 at 2.09 Å) [NbOF₅ octahedron, uneven bonds, angles 84 to 96°]", "O": "1 Nb at 1.76 Å and 4 Fr at 3.29 Å", "F1": "1 Nb at 2.09 Å and 4 Fr at 3.26 Å", "F2": "1 Nb at 1.96 Å and 4 Fr (2 at 3.29 and 2 at 3.48 Å)"}, "lowest_mixture_of_other_formulas": [{"formula": "Fr3NbF8", "space_group": "I-42m", "share_of_atoms": 0.727, "formation_energy_eV_per_atom": -3.238, "structure_is_by_analogy": true}, {"formula": "Fr2Nb4O11", "space_group": "Pnna", "share_of_atoms": 0.172, "formation_energy_eV_per_atom": -2.831, "structure_is_by_analogy": true}, {"formula": "Fr2NbF7", "space_group": "C2/c", "share_of_atoms": 0.101, "formation_energy_eV_per_atom": -3.322, "structure_is_by_analogy": true}], "energy_above_that_mixture_meV_per_atom": -44}, "notes_on_the_results": {"notes": ["The formation energy is relative to bcc Fr (a calculated form, as the solid has never been made), bcc Nb, O₂ molecules and F₂ molecules.", "The relaxed crystal is itself among the listed phases, one built by analogy with a form of Cs₂NbOF₅.", "No moments survive from a start with parallel spins.", "The band gap is indirect, from the zone-boundary point k = (0.5, 0.5, 0) to the zone-boundary point k = (0, 0, 1). The least direct gap lies at the zone-boundary point k = (0, 0, 1). Here k is in the reciprocal axes of the conventional cell."]}, "run_times": {"relaxation_and_ground_state": ["The learned potential PET-MAD, first guess at the structure, which DFT may not use (9 atoms): 12 s on 4 vCPUs (Intel Xeon).", "r²SCAN single point, 3 runs (9 atoms): from 8 s (3×3×3 k-mesh) to 34 s (75 k-points, spin-polarised) on 4 vCPUs, summing to 62 s.", "r²SCAN relaxation (9 atoms, 75 k-points, 7 steps): 64 s on 4 vCPUs (Intel Xeon).", "r²SCAN single point with band energies, 3 runs (9 atoms, 75 k-points): from 17 s (bands at 21 k-points) to 33 s (bands at 50 k-points) on 4 vCPUs (Intel Xeon), summing to 69 s.", "r²SCAN+SOC single point with band energies (9 atoms, 3×3×3 k-mesh, bands at 9 k-points): 38 s on 4 vCPUs (AMD EPYC).", "Together these used 16 vCPU-minutes."]}}